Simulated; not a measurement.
{"material": "Pm-3m LaAlO₃(110) on Fd-3m La₂Zr₂O₇(110)", "family": "junctions of semiconductors and insulators", "design": {"substrate": "La2Zr2O7", "film": "LaAlO3 Pm-3m", "fit": 1}, "method": "One abrupt interface between two stoichiometric slabs in vacuum, at 0 K, with the film strained to the substrate. Indices are on the axes of each space group's standard setting. Each crystal was relaxed beforehand in r²SCAN+rVV10 in VASP. The learned potential PET-MAD ranked its faces and endings, and with D3 chose the arrangement, and but for magnetic metals and some other magnets set the film's thinning and inner displacements and each slab's far face, which DFT holds as they are. r²SCAN+rVV10 in our DFT code (PAW, 480 eV, dipole correction) relaxed up to 6 Å on each side of the interface, and the same atoms of each slab alone, for up to three pairs of endings. The values are those of the pair with the highest work of separation less the cost of its two cuts, which is the potential's less what the bare slabs gain in DFT. Band edges are those of the unstrained bulk crystals in HSE06, plus any spin–orbit shift from r²SCAN in VASP, lined up by the atoms' potentials in each slab's middle, and followed to the interface along any field there.", "check_against_measurements": {"summary": "The valence offsets were compared with published measurements on 103 pairs, whatever face was measured, and the conduction offsets on 40, many of them derived from measured gaps. They were 0.91 and 0.93 eV off (root mean square). Half of the valence offsets were within 0.38 eV, but 19 missed by over 1 eV, and the worst by 3.9 eV. Sorted afterwards, those with a face that is said to be made neutral by a partly filled plane, or with a warning of a field, did no better than predicting no change, and those with a gap of over 6 eV were about 1.2 eV off. The work and the dipole are unchecked. About a fifth of the library was added after this comparison: most of its magnets, ordered alloys and semimetals, every crystal of over 24 atoms, and those with Pr, Nd or a noble gas.", "properties": {"valence offset": {"bar": "missed, with a mean error in a change of 0.92 eV, against a bar of 0.35 and 1.76 for predicting no change", "least_change_taken_as_resolved": "0.95 eV"}, "conduction offset": {"bar": "missed, with a mean error in a change of 0.70 eV, against a bar of 0.35 and 1.42 for predicting no change", "least_change_taken_as_resolved": "0.95 eV"}}}, "known_limit": "Our DFT code often warns that a k-mesh, which is shifted off Γ, lacks the crystal's symmetry. For 107 bulk crystals with that warning, the HSE06 gaps were within 0.1 eV of VASP's. Its effect on the slabs is untested.", "warnings": ["Nothing tests how far the two crystals would react in time, or whether this interface could be grown. Other faces, endings or oxygen contents can give very different values."], "caution": "Some of these results are doubtful; see the notes after them.", "substrate": {"formula": "La2Zr2O7", "space_group": "Fd-3m", "lattice_lengths_A": [10.784, 10.784, 10.784], "face": "(110)", "cells_in_the_ending": 1, "outer_planes_before_relaxing": "O₂, LaZr at 0.3 Å, O₂ at 0.7 Å, La₂Zr₂O₆ at 2.2 Å (the cut goes through a plane of O₄, and leaves it partly filled, with O₂)", "on_the_relaxed_bare_face": "each element's outermost atom lies at a depth of 0.0 Å for O, 0.2 Å for La and 0.3 Å for Zr", "hse06_gap_eV": 5.55, "r2scan_rvv10_gap_without_spin_orbit_coupling_eV": 4.49, "spin_orbit_coupling_included": true, "bare_ionisation_energy_eV": 6.64, "bare_electron_affinity_eV": 1.1}, "film": {"formula": "LaAlO3", "space_group": "Pm-3m", "lattice_lengths_A": [3.775, 3.775, 3.775], "face": "(110)", "cells_in_the_ending": 1, "outer_planes_before_relaxing": "O, LaAlO at 1.3 Å, O₂ at 2.7 Å (the cut goes through a plane of O₂, and leaves it partly filled, with O)", "on_the_relaxed_bare_face": "each element's outermost atom lies at a depth of 0.0 Å for O, 0.9 Å for La and 1.1 Å for Al", "note": "The lattice lengths are the unstrained crystal's, and the bare levels the strained film's.", "hse06_gap_eV": 4.87, "r2scan_rvv10_gap_without_spin_orbit_coupling_eV": 4.0, "spin_orbit_coupling_included": true, "bare_ionisation_energy_eV": 7.33, "bare_electron_affinity_eV": 2.46}, "fit": "4 cells of LaAlO₃(110) on 1 of La₂Zr₂O₇(110), with [001] along [1-10], in 82.2 Å² and 250 atoms; the film is strained by +1.0% and +1.0% in the plane and −0.3% along its normal", "values": {"valence_offset_eV": -0.03, "conduction_offset_eV": -0.71, "work_of_separation_J_per_m2": 1.37, "shortest_distance_across_A": 1.85, "interface_dipole_eV": 0.65, "alignment": "between types I and II, as the two valence edges are nearly level"}, "standard_errors": {}, "definitions": {"valence_offset_eV": "The film's valence edge less the substrate's.", "conduction_offset_eV": "The film's conduction edge less the substrate's.", "work_of_separation_J_per_m2": "The energy to part the interface into two relaxed slabs, with the film still strained.", "shortest_distance_across_A": "The shortest distance between an atom of the substrate and one of the film.", "interface_dipole_eV": "How far joining raises the film's levels against the substrate's, from where a common vacuum level puts them."}, "search": ["the learned potential PET-MAD, with D3's dispersion, relaxed 32 placings, and has a work of separation of 1.50 J/m² for this one", "La₂Zr₂O₇ ends, before relaxing and in one cell of its face, in O₂, LaZr at 0.3 Å, O₂ at 0.7 Å, La₂Zr₂O₆ at 2.2 Å (the cut goes through a plane of O₄, and leaves it partly filled, with O₂)", "LaAlO₃ ends, before relaxing and in one cell of its face, in O, LaAlO at 1.3 Å, O₂ at 2.7 Å (the cut goes through a plane of O₂, and leaves it partly filled, with O)"], "other_endings": [], "bonding": "shortest distance across 1.85 Å (Al–O, the film's atom first); contacts within 1.17 times their covalent radii and 0.7 Å of both atoms' shortest: Al–O 2.4 per nm² at 1.85 Å, O–Zr 3.6 per nm² at 2.13–2.60 Å, O–La 6.1 per nm² at 2.41–2.71 Å, La–O 3.6 per nm² at 2.46–2.68 Å", "structure": {"cell_A": [[7.625, 0.0, 0.0], [0.0, 10.784, 0.0], [0.0, 0.0, 51.2]], "symbols": "O O La Zr O O La La Zr Zr O O O O O O O O O O La La Zr Zr O O O O La La Zr Zr O O O O O O O O O O La La Zr Zr O O O O La La Zr Zr O O O O O O O O O O La La Zr Zr O O O O La La Zr Zr O O O O O O O O O O La La Zr Zr O O O O La La Zr Zr O O O O O O O O La Zr O O O La Al O O O La Al O O O La Al O O O La Al O O O La Al O O O La Al O O O La Al O O O La Al O O O La Al O O O La Al O O O La Al O O O La Al O O O La Al O O O La Al O O O La Al O O O La Al O O O La Al O O O La Al O O O La Al O O O La Al O O O La Al O O O La Al O O O La Al O O O La Al O O O La Al O O O La Al O O O La Al O O O La Al O O", "substrate_atoms": 110, "positions_from_the_learned_potential_A": [[5.93, 8.13, 6.57], [1.7, 8.14, 6.57], [3.81, 9.62, 6.8], [7.62, 9.26, 6.89], [1.49, 0.01, 7.12], [6.13, 0.01, 7.12], [1.93, 6.74, 8.57], [5.7, 6.74, 8.57], [1.81, 1.2, 8.74], [5.82, 1.2, 8.74], [3.81, 8.34, 8.61], [0.0, 5.55, 8.72], [0.0, 2.13, 8.66], [3.81, 0.68, 8.44], [0.0, 8.57, 8.73], [3.81, 5.23, 8.65], [1.6, 10.75, 10.26], [2.25, 2.71, 10.11], [5.37, 2.71, 10.11], [6.03, 10.75, 10.26], [7.62, 4.05, 10.42], [3.81, 9.31, 10.65], [7.62, 9.36, 10.64], [3.81, 4.12, 10.42], [6.03, 8.11, 10.9], [5.38, 5.39, 10.93], [2.24, 5.39, 10.92], [1.6, 8.11, 10.9], [5.72, 1.35, 12.46], [1.91, 1.35, 12.46], [5.72, 6.74, 12.46], [1.91, 6.74, 12.46], [0.0, 2.7, 12.46], [3.81, 0.0, 12.46], [3.81, 7.63, 12.46], [0.0, 5.85, 12.46], [3.81, 3.16, 12.46], [0.0, 10.32, 12.46], [5.39, 5.39, 14.04], [6.05, 8.09, 14.04], [1.58, 8.09, 14.04], [2.23, 5.39, 14.04], [3.81, 9.44, 14.37], [0.0, 4.04, 14.37], [3.81, 4.04, 14.37], [0.0, 9.44, 14.37], [2.23, 2.7, 14.69], [1.58, 0.0, 14.69], [6.05, 0.0, 14.69], [5.39, 2.7, 14.69], [1.91, 6.74, 16.27], [5.72, 6.74, 16.27], [1.91, 1.35, 16.27], [5.72, 1.35, 16.27], [3.81, 8.09, 16.27], [0.0, 5.39, 16.27], [0.0, 2.23, 16.27], [3.81, 0.46, 16.27], [0.0, 8.55, 16.27], [3.81, 4.93, 16.27], [1.58, 0.0, 17.85], [2.23, 2.7, 17.85], [5.39, 2.7, 17.85], [6.05, 0.0, 17.85], [0.0, 4.04, 18.18], [3.81, 9.44, 18.18], [0.0, 9.44, 18.18], [3.81, 4.04, 18.18], [6.05, 8.09, 18.51], [5.39, 5.39, 18.51], [2.23, 5.39, 18.51], [1.58, 8.09, 18.51], [5.72, 1.35, 20.09], [1.91, 1.35, 20.09], [5.72, 6.74, 20.09], [1.91, 6.74, 20.09], [0.0, 2.7, 20.09], [3.81, 0.0, 20.09], [3.81, 7.63, 20.09], [0.0, 5.85, 20.09], [3.81, 3.16, 20.09], [0.0, 10.32, 20.09], [5.25, 5.4, 21.63], [6.14, 8.28, 21.53], [1.49, 8.14, 21.61], [2.19, 5.38, 21.63], [3.75, 9.13, 21.93], [7.53, 4.15, 21.92], [3.69, 4.04, 22.11], [0.06, 9.57, 22.0], [1.93, 2.72, 22.4], [2.0, 0.02, 22.03], [7.08, 0.82, 22.35], [5.28, 2.67, 22.49], [1.78, 6.37, 24.21], [5.49, 6.3, 24.22], [1.59, 1.18, 23.66], [5.77, 1.28, 23.89], [3.63, 7.85, 23.86], [7.47, 5.19, 23.83], [7.5, 1.82, 24.8], [3.58, 1.1, 24.23], [7.39, 7.58, 25.08], [3.65, 4.83, 23.94], [0.93, 9.9, 24.03], [5.76, 9.96, 23.82], [3.54, 9.71, 25.31], [7.11, 9.49, 25.38], [5.3, 8.5, 26.37], [2.01, 8.36, 26.46], [5.54, 0.53, 44.63], [3.63, 1.49, 43.68], [5.54, 9.82, 43.56], [3.63, 9.54, 43.7], [5.54, 8.24, 42.47], [5.54, 0.1, 42.1], [3.63, 9.62, 40.95], [5.54, 1.57, 40.97], [3.64, 1.6, 40.98], [5.54, 0.3, 39.56], [5.54, 8.37, 39.7], [3.63, 6.96, 38.31], [5.54, 9.66, 38.31], [3.63, 9.66, 38.31], [5.54, 8.31, 36.98], [5.54, 0.22, 36.98], [3.63, 9.66, 35.65], [5.54, 6.96, 35.65], [3.63, 6.96, 35.65], [5.54, 0.22, 34.32], [5.54, 8.31, 34.32], [3.63, 6.96, 32.99], [5.54, 9.66, 32.99], [3.63, 9.66, 32.99], [5.51, 8.33, 31.67], [5.53, 0.25, 31.66], [3.61, 9.63, 30.39], [5.56, 6.97, 30.35], [3.63, 6.94, 30.3], [5.75, 0.22, 29.01], [5.57, 8.3, 29.03], [3.62, 6.92, 27.63], [5.51, 9.66, 27.79], [3.65, 9.87, 27.92], [5.61, 0.38, 26.27], [5.54, 5.93, 44.63], [3.63, 6.88, 43.68], [5.54, 4.42, 43.56], [3.63, 4.15, 43.7], [5.54, 2.85, 42.47], [5.54, 5.49, 42.1], [3.63, 4.23, 40.95], [5.54, 6.96, 40.97], [3.64, 6.99, 40.98], [5.54, 5.69, 39.56], [5.54, 2.98, 39.7], [3.63, 1.57, 38.31], [5.54, 4.27, 38.31], [3.63, 4.27, 38.31], [5.54, 2.92, 36.98], [5.54, 5.62, 36.98], [3.63, 4.27, 35.65], [5.54, 1.57, 35.65], [3.63, 1.57, 35.65], [5.54, 5.62, 34.32], [5.54, 2.92, 34.32], [3.63, 1.57, 32.99], [5.54, 4.27, 32.99], [3.63, 4.27, 32.99], [5.47, 2.96, 31.58], [5.53, 5.64, 31.7], [3.64, 4.31, 30.38], [5.59, 1.56, 30.29], [3.64, 1.51, 30.2], [5.6, 5.55, 29.13], [5.57, 2.82, 28.78], [3.63, 1.55, 27.75], [5.55, 4.39, 27.76], [3.64, 4.16, 27.73], [5.5, 5.69, 26.51], [1.73, 0.53, 44.63], [7.45, 1.49, 43.68], [1.73, 9.82, 43.56], [7.45, 9.54, 43.7], [1.73, 8.24, 42.47], [1.73, 0.1, 42.1], [7.45, 9.62, 40.95], [1.73, 1.57, 40.97], [7.45, 1.6, 40.98], [1.73, 0.3, 39.56], [1.73, 8.37, 39.7], [7.45, 6.96, 38.31], [1.73, 9.66, 38.31], [7.45, 9.66, 38.31], [1.73, 8.31, 36.98], [1.73, 0.22, 36.98], [7.45, 9.66, 35.65], [1.73, 6.96, 35.65], [7.45, 6.96, 35.65], [1.73, 0.22, 34.32], [1.73, 8.31, 34.32], [7.45, 6.96, 32.99], [1.73, 9.66, 32.99], [7.45, 9.66, 32.99], [1.76, 8.33, 31.67], [1.74, 0.26, 31.69], [7.45, 9.62, 30.36], [1.71, 6.97, 30.35], [7.45, 6.98, 30.43], [1.53, 0.18, 29.07], [1.69, 8.32, 29.05], [7.49, 6.87, 27.44], [1.73, 9.67, 27.74], [7.44, 9.56, 27.48], [1.79, 0.39, 26.48], [1.73, 5.93, 44.63], [7.45, 6.88, 43.68], [1.73, 4.42, 43.56], [7.45, 4.15, 43.7], [1.73, 2.85, 42.47], [1.73, 5.49, 42.1], [7.45, 4.23, 40.95], [1.73, 6.96, 40.97], [7.45, 6.99, 40.98], [1.73, 5.69, 39.56], [1.73, 2.98, 39.7], [7.45, 1.57, 38.31], [1.73, 4.27, 38.31], [7.45, 4.27, 38.31], [1.73, 2.92, 36.98], [1.73, 5.62, 36.98], [7.45, 4.27, 35.65], [1.73, 1.57, 35.65], [7.45, 1.57, 35.65], [1.73, 5.62, 34.32], [1.73, 2.92, 34.32], [7.45, 1.57, 32.99], [1.73, 4.27, 32.99], [7.45, 4.27, 32.99], [1.8, 2.96, 31.58], [1.74, 5.63, 31.69], [7.44, 4.28, 30.35], [1.69, 1.56, 30.3], [7.45, 1.7, 30.42], [1.68, 5.56, 29.11], [1.72, 2.8, 28.76], [7.48, 1.55, 27.49], [1.74, 4.38, 27.75], [7.46, 4.16, 27.63], [1.78, 5.64, 26.48]], "relaxed_positions_A": [[5.93, 8.13, 6.57], [1.7, 8.14, 6.57], [3.81, 9.62, 6.8], [7.62, 9.26, 6.89], [1.49, 0.01, 7.12], [6.13, 0.01, 7.12], [1.93, 6.74, 8.57], [5.7, 6.74, 8.57], [1.81, 1.2, 8.74], [5.82, 1.2, 8.74], [3.81, 8.34, 8.61], [0.0, 5.55, 8.72], [0.0, 2.13, 8.66], [3.81, 0.68, 8.44], [0.0, 8.57, 8.73], [3.81, 5.23, 8.65], [1.6, 10.75, 10.26], [2.25, 2.71, 10.11], [5.37, 2.71, 10.11], [6.03, 10.75, 10.26], [7.62, 4.05, 10.42], [3.81, 9.31, 10.65], [7.62, 9.36, 10.64], [3.81, 4.12, 10.42], [6.03, 8.11, 10.9], [5.38, 5.39, 10.93], [2.24, 5.39, 10.92], [1.6, 8.11, 10.9], [5.72, 1.35, 12.46], [1.91, 1.35, 12.46], [5.72, 6.74, 12.46], [1.91, 6.74, 12.46], [0.0, 2.7, 12.46], [3.81, 0.0, 12.46], [3.81, 7.63, 12.46], [0.0, 5.85, 12.46], [3.81, 3.16, 12.46], [0.0, 10.32, 12.46], [5.39, 5.39, 14.04], [6.05, 8.09, 14.04], [1.58, 8.09, 14.04], [2.23, 5.39, 14.04], [3.81, 9.44, 14.37], [0.0, 4.04, 14.37], [3.81, 4.04, 14.37], [0.0, 9.44, 14.37], [2.23, 2.7, 14.69], [1.58, 0.0, 14.69], [6.05, 0.0, 14.69], [5.39, 2.7, 14.69], [1.91, 6.74, 16.27], [5.72, 6.74, 16.27], [1.91, 1.35, 16.27], [5.72, 1.35, 16.27], [3.81, 8.09, 16.27], [0.0, 5.39, 16.27], [0.0, 2.23, 16.27], [3.81, 0.46, 16.27], [0.0, 8.55, 16.27], [3.81, 4.93, 16.27], [1.58, 0.0, 17.85], [2.23, 2.7, 17.85], [5.39, 2.7, 17.85], [6.05, 0.0, 17.85], [0.0, 4.04, 18.18], [3.81, 9.44, 18.18], [0.0, 9.44, 18.18], [3.81, 4.04, 18.18], [6.05, 8.09, 18.51], [5.39, 5.39, 18.51], [2.23, 5.39, 18.51], [1.58, 8.09, 18.51], [5.72, 1.35, 20.09], [1.91, 1.35, 20.09], [5.72, 6.74, 20.09], [1.91, 6.74, 20.09], [0.0, 2.7, 20.09], [3.81, 0.0, 20.09], [3.81, 7.63, 20.09], [0.0, 5.85, 20.09], [3.81, 3.16, 20.09], [0.0, 10.32, 20.09], [5.24, 5.4, 21.65], [6.15, 8.27, 21.55], [1.48, 8.13, 21.64], [2.19, 5.39, 21.65], [3.75, 9.13, 21.92], [7.52, 4.15, 21.91], [3.69, 4.04, 22.1], [0.07, 9.57, 21.99], [1.93, 2.72, 22.4], [1.99, 0.01, 22.04], [7.09, 0.83, 22.37], [5.3, 2.68, 22.48], [1.78, 6.37, 24.19], [5.5, 6.29, 24.2], [1.57, 1.19, 23.66], [5.76, 1.3, 23.88], [3.64, 7.85, 23.86], [7.47, 5.18, 23.83], [7.49, 1.8, 24.84], [3.57, 1.09, 24.21], [7.39, 7.59, 25.09], [3.65, 4.82, 23.95], [0.94, 9.9, 24.05], [5.75, 9.97, 23.84], [3.53, 9.71, 25.31], [7.1, 9.49, 25.37], [5.3, 8.5, 26.39], [2.01, 8.37, 26.48], [5.54, 0.54, 44.67], [3.64, 1.5, 43.72], [5.54, 9.82, 43.59], [3.64, 9.55, 43.74], [5.54, 8.25, 42.5], [5.55, 0.11, 42.14], [3.63, 9.63, 40.99], [5.54, 1.58, 41.01], [3.64, 1.61, 41.01], [5.54, 0.31, 39.59], [5.54, 8.38, 39.74], [3.64, 6.97, 38.35], [5.54, 9.67, 38.35], [3.64, 9.67, 38.35], [5.54, 8.32, 37.02], [5.54, 0.23, 37.02], [3.64, 9.67, 35.69], [5.54, 6.97, 35.69], [3.64, 6.97, 35.69], [5.54, 0.23, 34.36], [5.54, 8.32, 34.36], [3.64, 6.97, 33.03], [5.54, 9.67, 33.03], [3.64, 9.67, 33.03], [5.51, 8.34, 31.7], [5.53, 0.27, 31.7], [3.62, 9.63, 30.42], [5.56, 6.98, 30.37], [3.64, 6.96, 30.32], [5.76, 0.22, 29.04], [5.59, 8.31, 29.04], [3.63, 6.94, 27.65], [5.51, 9.68, 27.8], [3.65, 9.86, 27.95], [5.57, 0.4, 26.32], [5.54, 5.93, 44.67], [3.64, 6.89, 43.72], [5.54, 4.43, 43.59], [3.64, 4.16, 43.74], [5.54, 2.85, 42.5], [5.55, 5.5, 42.14], [3.63, 4.24, 40.99], [5.54, 6.97, 41.01], [3.64, 7.0, 41.01], [5.54, 5.7, 39.59], [5.54, 2.99, 39.74], [3.64, 1.58, 38.35], [5.54, 4.28, 38.35], [3.64, 4.28, 38.35], [5.54, 2.93, 37.02], [5.54, 5.62, 37.02], [3.64, 4.28, 35.69], [5.54, 1.58, 35.69], [3.64, 1.58, 35.69], [5.54, 5.62, 34.36], [5.54, 2.93, 34.36], [3.64, 1.58, 33.03], [5.54, 4.28, 33.03], [3.64, 4.28, 33.03], [5.47, 2.97, 31.61], [5.52, 5.65, 31.74], [3.64, 4.31, 30.4], [5.59, 1.57, 30.32], [3.64, 1.52, 30.22], [5.59, 5.55, 29.16], [5.58, 2.83, 28.81], [3.64, 1.57, 27.76], [5.55, 4.41, 27.78], [3.65, 4.15, 27.76], [5.49, 5.7, 26.53], [1.73, 0.54, 44.67], [7.45, 1.5, 43.72], [1.73, 9.82, 43.59], [7.45, 9.55, 43.74], [1.73, 8.25, 42.5], [1.73, 0.11, 42.14], [7.45, 9.63, 40.99], [1.73, 1.58, 41.01], [7.45, 1.61, 41.01], [1.73, 0.31, 39.59], [1.73, 8.38, 39.74], [7.45, 6.97, 38.35], [1.73, 9.67, 38.35], [7.45, 9.67, 38.35], [1.73, 8.32, 37.02], [1.73, 0.23, 37.02], [7.45, 9.67, 35.69], [1.73, 6.97, 35.69], [7.45, 6.97, 35.69], [1.73, 0.23, 34.36], [1.73, 8.32, 34.36], [7.45, 6.97, 33.03], [1.73, 9.67, 33.03], [7.45, 9.67, 33.03], [1.77, 8.34, 31.7], [1.75, 0.27, 31.72], [7.45, 9.62, 30.37], [1.71, 6.98, 30.37], [7.45, 6.98, 30.47], [1.51, 0.18, 29.1], [1.67, 8.32, 29.07], [7.5, 6.88, 27.44], [1.73, 9.69, 27.76], [7.44, 9.59, 27.48], [1.81, 0.43, 26.52], [1.73, 5.93, 44.67], [7.45, 6.89, 43.72], [1.73, 4.43, 43.59], [7.45, 4.16, 43.74], [1.73, 2.85, 42.5], [1.73, 5.5, 42.14], [7.45, 4.24, 40.99], [1.73, 6.97, 41.01], [7.45, 7.0, 41.01], [1.73, 5.7, 39.59], [1.73, 2.99, 39.74], [7.45, 1.58, 38.35], [1.73, 4.28, 38.35], [7.45, 4.28, 38.35], [1.73, 2.93, 37.02], [1.73, 5.62, 37.02], [7.45, 4.28, 35.69], [1.73, 1.58, 35.69], [7.45, 1.58, 35.69], [1.73, 5.62, 34.36], [1.73, 2.93, 34.36], [7.45, 1.58, 33.03], [1.73, 4.28, 33.03], [7.45, 4.28, 33.03], [1.81, 2.97, 31.61], [1.75, 5.65, 31.73], [7.45, 4.28, 30.36], [1.69, 1.56, 30.33], [7.45, 1.71, 30.47], [1.69, 5.56, 29.14], [1.71, 2.81, 28.79], [7.49, 1.56, 27.51], [1.74, 4.39, 27.77], [7.46, 4.18, 27.66], [1.79, 5.66, 26.5]], "largest_force_eV_per_A": 0.04}, "notes_on_the_results": {"warnings": ["La₂Zr₂O₇'s bare levels, and so the dipole, are those of its partly filled plane, and may be far from a real surface's. So may the line-up, where the crystals hardly bond.", "LaAlO₃'s bare levels, and so the dipole, are those of its partly filled plane, and may be far from a real surface's. So may the line-up, where the crystals hardly bond.", "The joined cell has rearranged, moving an atom of O in La₂Zr₂O₇ by 1.9 Å, and another search could end elsewhere.", "The crystals have begun to react or mix, and the values include that. These atoms have lost at least half of their shortest bonds to their own crystal, and are bonded to the other: 1 O of La₂Zr₂O₇ (from Zr to La) and 1 O of La₂Zr₂O₇ (from Zr to Al)."]}, "run_times": ["structure search with the learned potential PET-MAD and D3 (250 atoms): 543 s on 16 vCPUs (Intel Xeon).", "r²SCAN+rVV10 potentials and edges of a bulk crystal in our DFT code, 2 runs (5 to 22 atoms): 4 to 9 s each on 16 vCPUs (AMD EPYC).", "HSE06 band edges of a bulk crystal in our DFT code (22 atoms): 13 s on 60 vCPUs (AMD EPYC).", "HSE06 band edges of a bulk crystal in our DFT code (5 atoms): 5 s on 16 vCPUs (AMD EPYC).", "r²SCAN+rVV10 relaxation of a slab in our DFT code, 3 runs (110 to 250 atoms): 82 to 1,077 s each on 16 vCPUs (AMD EPYC, Intel Xeon).", "r²SCAN+rVV10 single point of a slab in our DFT code, 3 runs (110 to 250 atoms): 66 to 266 s each on 16 vCPUs (AMD EPYC)."]}